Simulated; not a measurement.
{"material": "F-43m SiC(110) on P-4m2 CdZnTe₂(112) [zincblende (110)]", "family": "junctions of semiconductors and insulators", "design": {"substrate": "CdZnTe2", "film": "SiC", "fit": 1}, "method": "One abrupt interface between two stoichiometric slabs in vacuum, at 0 K, with the film strained to the substrate. Indices are on the axes of each space group's standard setting. Each crystal was relaxed beforehand in r²SCAN+rVV10 in VASP. The learned potential PET-MAD ranked its faces and endings, and with D3 chose the arrangement, and but for magnetic metals and some other magnets set the film's thinning and inner displacements and each slab's far face, which DFT holds as they are. r²SCAN+rVV10 in our DFT code (PAW, 480 eV, dipole correction) relaxed up to 6 Å on each side of the interface, and the same atoms of each slab alone, for up to three pairs of endings. The values are those of the pair with the highest work of separation less the cost of its two cuts, which is the potential's less what the bare slabs gain in DFT. Band edges are those of the unstrained bulk crystals in HSE06, plus any spin–orbit shift from r²SCAN in VASP, lined up by the atoms' potentials in each slab's middle, and followed to the interface along any field there.", "check_against_measurements": {"summary": "The valence offsets were compared with published measurements on 103 pairs, whatever face was measured, and the conduction offsets on 40, many of them derived from measured gaps. They were 0.91 and 0.93 eV off (root mean square). Half of the valence offsets were within 0.38 eV, but 19 missed by over 1 eV, and the worst by 3.9 eV. Sorted afterwards, those with a face that is said to be made neutral by a partly filled plane, or with a warning of a field, did no better than predicting no change, and those with a gap of over 6 eV were about 1.2 eV off. The work and the dipole are unchecked. About a fifth of the library was added after this comparison: most of its magnets, ordered alloys and semimetals, every crystal of over 24 atoms, and those with Pr, Nd or a noble gas.", "properties": {"valence offset": {"bar": "missed, with a mean error in a change of 0.92 eV, against a bar of 0.35 and 1.76 for predicting no change", "least_change_taken_as_resolved": "0.95 eV"}, "conduction offset": {"bar": "missed, with a mean error in a change of 0.70 eV, against a bar of 0.35 and 1.42 for predicting no change", "least_change_taken_as_resolved": "0.95 eV"}}}, "known_limit": "Our DFT code often warns that a k-mesh, which is shifted off Γ, lacks the crystal's symmetry. For 107 bulk crystals with that warning, the HSE06 gaps were within 0.1 eV of VASP's. Its effect on the slabs is untested.", "warnings": ["CdZnTe₂ is a small ordered cell, which stands for a crystal whose mixed atoms are usually disordered. Its gap and band edges may differ from a random one's by a few tenths of an eV.", "Nothing tests how far the two crystals would react in time, or whether this interface could be grown. Other faces, endings or oxygen contents can give very different values."], "caution": "Some of these results are doubtful; see the notes after them.", "substrate": {"formula": "CdZnTe2", "space_group": "P-4m2", "lattice_lengths_A": [4.431, 4.431, 6.381], "face": "(112)", "cells_in_the_ending": 1, "outer_planes_before_relaxing": "CdZnTe₂, CdZnTe₂ at 2.3 Å", "on_the_relaxed_bare_face": "each element's outermost atom lies at a depth of 0.0 Å for Te, 0.9 Å for Cd and 0.9 Å for Zn", "hse06_gap_eV": 1.53, "r2scan_rvv10_gap_without_spin_orbit_coupling_eV": 1.36, "spin_orbit_coupling_included": true, "bare_ionisation_energy_eV": 5.37, "bare_electron_affinity_eV": 3.84}, "film": {"formula": "SiC", "space_group": "F-43m", "lattice_lengths_A": [4.35, 4.35, 4.35], "face": "(110)", "cells_in_the_ending": 1, "outer_planes_before_relaxing": "SiC, SiC at 1.5 Å", "on_the_relaxed_bare_face": "each element's outermost atom lies at a depth of 0.0 Å for C and 0.2 Å for Si", "note": "The lattice lengths are the unstrained crystal's, and the bare levels the strained film's.", "hse06_gap_eV": 2.22, "r2scan_rvv10_gap_without_spin_orbit_coupling_eV": 1.68, "spin_orbit_coupling_included": false, "bare_ionisation_energy_eV": 6.92, "bare_electron_affinity_eV": 4.69}, "fit": "4 cells of SiC(110) on 1 of CdZnTe₂(112), with [1-10] along [1-10], in 56.0 Å² and 136 atoms; the film is strained by +2.8% and +1.8% in the plane and −0.6% along its normal", "values": {"valence_offset_eV": -1.1, "conduction_offset_eV": -0.41, "work_of_separation_J_per_m2": 1.19, "shortest_distance_across_A": 2.04, "interface_dipole_eV": 0.45, "alignment": "staggered (type II), with the lower conduction edge in SiC and the higher valence edge in CdZnTe₂"}, "standard_errors": {}, "definitions": {"valence_offset_eV": "The film's valence edge less the substrate's.", "conduction_offset_eV": "The film's conduction edge less the substrate's.", "work_of_separation_J_per_m2": "The energy to part the interface into two relaxed slabs, with the film still strained.", "shortest_distance_across_A": "The shortest distance between an atom of the substrate and one of the film.", "interface_dipole_eV": "How far joining raises the film's levels against the substrate's, from where a common vacuum level puts them."}, "search": ["the learned potential PET-MAD, with D3's dispersion, relaxed 32 placings, and has a work of separation of 1.23 J/m² for this one", "CdZnTe₂ ends, before relaxing and in one cell of its face, in CdZnTe₂, CdZnTe₂ at 2.3 Å", "SiC ends, before relaxing and in one cell of its face, in SiC, SiC at 1.5 Å", "CdZnTe₂'s indices are on its ordered cell's axes, and its (112) is the (110) face of its parent zincblende"], "other_endings": [], "bonding": "shortest distance across 2.04 Å (C–Zn, the film's atom first); contacts within 1.17 times their covalent radii and 0.7 Å of both atoms' shortest: C–Zn 1.8 per nm² at 2.04 Å, C–Cd 1.8 per nm² at 2.24 Å, Si–Te 3.6 per nm² at 2.57–2.58 Å", "structure": {"cell_A": [[6.266, 0.0, 0.0], [0.0, 8.943, 0.0], [0.0, 0.0, 53.76]], "symbols": "Te Cd Zn Te Te Cd Zn Te Te Cd Zn Te Te Cd Zn Te Te Cd Zn Te Te Cd Zn Te Te Cd Zn Te Te Cd Zn Te Te Cd Zn Te Te Cd Zn Te Si C Si C Si C Si C Si C Si C Si C Si C Si C Si C Si C Si C Si C Si C Si C Si C Si C Si C Si C Si C Si C Si C Si C Si C Si C Si C Si C Si C Si C Si C Si C Si C Si C Si C Si C Si C Si C Si C Si C Si C Si C Si C Si C Si C Si C Si C Si C Si C", "substrate_atoms": 40, "positions_from_the_learned_potential_A": [[1.54, 8.49, 7.28], [2.68, 1.92, 8.1], [2.69, 6.33, 8.13], [1.32, 4.25, 7.44], [4.73, 6.3, 9.73], [0.09, 8.62, 9.69], [0.02, 4.15, 9.73], [4.75, 2.0, 9.92], [1.56, 4.1, 11.91], [3.13, 6.42, 12.02], [3.13, 1.95, 12.02], [1.57, 8.75, 12.12], [4.7, 1.9, 14.17], [0.0, 4.23, 14.26], [0.0, 8.7, 14.26], [4.7, 6.56, 14.35], [1.57, 8.65, 16.4], [3.13, 2.03, 16.49], [3.13, 6.5, 16.49], [1.57, 4.36, 16.59], [4.7, 6.45, 18.64], [0.0, 8.78, 18.73], [0.0, 4.31, 18.73], [4.7, 2.17, 18.82], [1.57, 4.26, 20.87], [3.13, 6.59, 20.97], [3.13, 2.11, 20.97], [1.57, 8.92, 21.06], [4.72, 2.07, 23.08], [0.06, 4.38, 23.24], [6.24, 8.85, 23.17], [4.72, 6.69, 23.28], [1.6, 8.79, 25.27], [3.02, 2.23, 25.29], [3.1, 6.65, 25.35], [1.56, 4.56, 25.61], [4.76, 6.59, 27.42], [0.2, 0.01, 27.62], [0.04, 4.54, 27.79], [4.88, 2.25, 27.39], [0.01, 5.44, 46.26], [4.71, 6.25, 46.48], [4.71, 7.45, 45.06], [0.01, 4.05, 45.04], [0.01, 5.22, 43.46], [4.71, 6.32, 43.49], [4.71, 7.44, 41.96], [0.01, 4.08, 41.96], [0.01, 5.21, 40.43], [4.71, 6.32, 40.43], [4.71, 7.45, 38.9], [0.01, 4.09, 38.9], [0.01, 5.21, 37.38], [4.71, 6.32, 37.38], [4.71, 7.45, 35.85], [0.01, 4.09, 35.85], [0.01, 5.21, 34.32], [4.71, 6.32, 34.32], [4.71, 7.45, 32.79], [0.01, 4.08, 32.78], [0.0, 5.23, 31.25], [4.71, 6.3, 31.24], [4.66, 7.53, 29.8], [0.03, 4.05, 29.77], [0.01, 0.97, 46.26], [4.71, 1.78, 46.48], [4.71, 2.97, 45.06], [0.01, 8.52, 45.04], [0.01, 0.74, 43.46], [4.71, 1.85, 43.49], [4.71, 2.97, 41.96], [0.01, 8.55, 41.96], [0.01, 0.74, 40.43], [4.71, 1.85, 40.43], [4.71, 2.98, 38.9], [0.01, 8.56, 38.9], [0.01, 0.74, 37.38], [4.71, 1.85, 37.38], [4.71, 2.98, 35.85], [0.01, 8.56, 35.85], [0.01, 0.74, 34.32], [4.71, 1.85, 34.31], [4.71, 2.98, 32.79], [0.01, 8.56, 32.79], [6.26, 0.75, 31.24], [4.71, 1.84, 31.23], [4.68, 3.07, 29.8], [0.01, 8.48, 29.81], [3.14, 5.44, 46.26], [1.58, 6.25, 46.48], [1.58, 7.45, 45.06], [3.14, 4.05, 45.04], [3.14, 5.22, 43.46], [1.58, 6.32, 43.49], [1.58, 7.44, 41.96], [3.14, 4.08, 41.96], [3.14, 5.21, 40.43], [1.58, 6.32, 40.43], [1.58, 7.45, 38.9], [3.14, 4.09, 38.9], [3.14, 5.21, 37.38], [1.58, 6.32, 37.38], [1.58, 7.45, 35.85], [3.14, 4.09, 35.85], [3.15, 5.21, 34.33], [1.58, 6.31, 34.33], [1.58, 7.45, 32.83], [3.14, 4.09, 32.81], [3.15, 5.21, 31.24], [1.58, 6.28, 31.28], [1.61, 7.67, 30.07], [3.15, 4.04, 29.83], [3.14, 0.97, 46.26], [1.58, 1.78, 46.48], [1.58, 2.97, 45.06], [3.14, 8.52, 45.04], [3.14, 0.74, 43.46], [1.58, 1.85, 43.49], [1.58, 2.97, 41.96], [3.14, 8.55, 41.96], [3.14, 0.74, 40.43], [1.58, 1.85, 40.43], [1.58, 2.98, 38.9], [3.14, 8.56, 38.9], [3.14, 0.74, 37.38], [1.58, 1.85, 37.38], [1.58, 2.98, 35.85], [3.14, 8.56, 35.85], [3.15, 0.74, 34.33], [1.58, 1.84, 34.33], [1.58, 2.98, 32.83], [3.14, 8.57, 32.8], [3.15, 0.74, 31.23], [1.57, 1.82, 31.26], [1.61, 3.21, 30.05], [3.13, 8.51, 29.83]], "relaxed_positions_A": [[1.54, 8.49, 7.28], [2.68, 1.92, 8.1], [2.69, 6.33, 8.13], [1.32, 4.25, 7.44], [4.73, 6.3, 9.73], [0.09, 8.62, 9.69], [0.02, 4.15, 9.73], [4.75, 2.0, 9.92], [1.56, 4.1, 11.91], [3.13, 6.42, 12.02], [3.13, 1.95, 12.02], [1.57, 8.75, 12.12], [4.7, 1.9, 14.17], [0.0, 4.23, 14.26], [0.0, 8.7, 14.26], [4.7, 6.56, 14.35], [1.57, 8.65, 16.4], [3.13, 2.03, 16.49], [3.13, 6.5, 16.49], [1.57, 4.36, 16.59], [4.7, 6.45, 18.64], [0.0, 8.78, 18.73], [0.0, 4.31, 18.73], [4.7, 2.17, 18.82], [1.57, 4.26, 20.87], [3.13, 6.59, 20.97], [3.13, 2.11, 20.97], [1.57, 8.92, 21.06], [4.72, 2.08, 23.08], [0.05, 4.38, 23.25], [6.23, 8.85, 23.18], [4.72, 6.69, 23.27], [1.6, 8.79, 25.27], [3.01, 2.23, 25.29], [3.1, 6.66, 25.35], [1.57, 4.56, 25.61], [4.77, 6.63, 27.39], [0.23, 0.06, 27.65], [0.01, 4.57, 27.8], [4.87, 2.28, 27.37], [0.02, 5.43, 46.28], [4.72, 6.24, 46.49], [4.72, 7.44, 45.08], [0.02, 4.04, 45.05], [0.02, 5.21, 43.48], [4.72, 6.32, 43.5], [4.72, 7.44, 41.97], [0.02, 4.07, 41.97], [0.02, 5.2, 40.45], [4.72, 6.31, 40.45], [4.72, 7.44, 38.92], [0.02, 4.08, 38.92], [0.02, 5.2, 37.39], [4.72, 6.31, 37.39], [4.72, 7.44, 35.86], [0.02, 4.08, 35.86], [0.01, 5.2, 34.33], [4.72, 6.31, 34.33], [4.71, 7.44, 32.8], [0.01, 4.08, 32.8], [0.01, 5.21, 31.25], [4.71, 6.29, 31.25], [4.66, 7.53, 29.82], [0.03, 4.04, 29.77], [0.02, 0.96, 46.28], [4.72, 1.77, 46.49], [4.72, 2.97, 45.08], [0.02, 8.51, 45.05], [0.02, 0.74, 43.48], [4.72, 1.85, 43.5], [4.72, 2.97, 41.97], [0.02, 8.54, 41.97], [0.02, 0.73, 40.45], [4.72, 1.84, 40.45], [4.72, 2.97, 38.92], [0.02, 8.55, 38.92], [0.02, 0.73, 37.39], [4.72, 1.84, 37.39], [4.72, 2.97, 35.86], [0.02, 8.55, 35.86], [0.01, 0.73, 34.33], [4.72, 1.84, 34.33], [4.71, 2.97, 32.8], [0.01, 8.55, 32.8], [6.27, 0.74, 31.25], [4.72, 1.82, 31.25], [4.68, 3.06, 29.81], [0.02, 8.47, 29.82], [3.15, 5.43, 46.28], [1.58, 6.24, 46.49], [1.58, 7.44, 45.08], [3.15, 4.04, 45.05], [3.15, 5.21, 43.48], [1.58, 6.32, 43.5], [1.58, 7.44, 41.97], [3.15, 4.07, 41.97], [3.15, 5.2, 40.45], [1.58, 6.31, 40.45], [1.58, 7.44, 38.92], [3.15, 4.08, 38.92], [3.15, 5.2, 37.39], [1.58, 6.31, 37.39], [1.58, 7.44, 35.86], [3.15, 4.08, 35.86], [3.15, 5.2, 34.33], [1.58, 6.31, 34.34], [1.59, 7.45, 32.83], [3.15, 4.08, 32.82], [3.15, 5.19, 31.24], [1.58, 6.28, 31.28], [1.61, 7.64, 30.05], [3.14, 4.04, 29.81], [3.15, 0.96, 46.28], [1.58, 1.77, 46.49], [1.58, 2.97, 45.08], [3.15, 8.51, 45.05], [3.15, 0.74, 43.48], [1.58, 1.85, 43.5], [1.58, 2.97, 41.97], [3.15, 8.54, 41.97], [3.15, 0.73, 40.45], [1.58, 1.84, 40.45], [1.58, 2.97, 38.92], [3.15, 8.55, 38.92], [3.15, 0.73, 37.39], [1.58, 1.84, 37.39], [1.58, 2.97, 35.86], [3.15, 8.55, 35.86], [3.15, 0.73, 34.33], [1.58, 1.84, 34.33], [1.59, 2.98, 32.83], [3.15, 8.56, 32.81], [3.15, 0.73, 31.24], [1.57, 1.81, 31.27], [1.61, 3.18, 30.03], [3.13, 8.52, 29.81]], "largest_force_eV_per_A": 0.012}, "notes_on_the_results": {"warnings": ["Alone, the slab of SiC has states deep in its gap, as a face that isn't fully reconstructed does. Its bare levels, the dipole and the work may therefore be far from a real surface's, and so may the line-up where the crystals hardly bond."]}, "run_times": ["structure search with the learned potential PET-MAD and D3 (136 atoms): 535 s on 16 vCPUs (AMD EPYC).", "r²SCAN+rVV10 potentials and edges of a bulk crystal in our DFT code, 2 runs (2 to 4 atoms): 5 to 6 s each on 16 vCPUs (AMD EPYC, Intel Xeon).", "HSE06 band edges of a bulk crystal in our DFT code, 2 runs (2 to 4 atoms): 8 s each on 16 vCPUs (AMD EPYC, Intel Xeon).", "r²SCAN+rVV10 relaxation of a slab in our DFT code, 3 runs (40 to 136 atoms): 32 to 301 s each on 16 vCPUs (AMD EPYC).", "r²SCAN+rVV10 single point of a slab in our DFT code, 3 runs (40 to 136 atoms): 39 to 184 s each on 16 vCPUs (AMD EPYC, Intel Xeon)."]}